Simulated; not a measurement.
{"material": "amorphous Mg₅₉Si₄₁ oxynitride with 10% N", "family": "silicate, aluminate and oxynitride glasses", "design": {"Al": 0, "Mg": 59, "Sr": 0, "La": 0, "Y": 0, "Sc": 0, "Ta": 0, "Ti": 0, "nitrogen": 10}, "nominal_atomic_percent": {"Mg": 25.18, "Si": 17.5, "O": 51.59, "N": 5.73}, "method": "One small cell of this glass, which a learned potential quenched from the melt. r²SCAN in the DFT code relaxed the atoms without spin, in a cell whose volume the potential had set, and HSE06 was run on the result. A gap lies between a cell's highest filled and lowest empty levels at Γ, so tail and defect states count. The formation energy is from the elements' crystals and O₂ and N₂ molecules, with no correction. The quench is many orders of magnitude faster than any real melt's, and the glass has no hydrogen or pores, so a deposited film may be denser or lighter. This composition may crystallise, unmix or lose nitrogen when it is really melted.", "check_against_measurements": "None of these values has been checked against measurements.", "atoms_in_the_cell": {"Mg": 20, "N": 6, "O": 41, "Si": 15}, "shows_crystalline_order": false, "formation_energy_ev_per_atom": -2.656, "r2scan_gap_ev": 2.898, "hse06_gap_ev": 3.802, "relaxation": {"converged": true, "steps": 7, "energy_change_ev": -0.129, "largest_force_left_ev_per_angstrom": 0.045}, "structure_from_the_learned_potential": {"cubic_cell_side_angstrom": 9.956, "positions_angstrom": {"Mg": [[8.348, 4.396, 7.768], [0.001, 6.768, 5.007], [5.027, 9.763, 7.305], [9.481, 4.176, 1.822], [6.451, 9.66, 0.939], [2.141, 3.986, 4.932], [7.604, 0.421, 5.365], [8.512, 9.776, 8.496], [3.436, 4.819, 0.062], [1.652, 2.578, 0.947], [5.392, 5.541, 7.114], [4.551, 4.41, 2.657], [2.045, 9.006, 7.138], [4.145, 1.641, 2.035], [2.96, 1.547, 8.574], [0.469, 6.652, 9.733], [5.069, 7.371, 1.881], [6.636, 5.016, 0.193], [6.999, 2.173, 3.02], [5.086, 9.691, 4.006]], "N": [[7.259, 3.156, 8.869], [1.108, 1.489, 5.106], [3.259, 5.486, 3.85], [8.363, 6.889, 3.666], [5.621, 3.301, 3.863], [3.869, 6.667, 6.392]], "O": [[3.351, 9.894, 6.002], [2.843, 0.945, 0.539], [8.175, 7.049, 6.194], [9.57, 7.922, 1.428], [6.769, 8.751, 7.827], [8.579, 1.397, 3.973], [5.858, 0.717, 2.436], [4.604, 8.891, 0.804], [7.054, 5.996, 8.195], [1.944, 8.494, 0.886], [3.347, 9.288, 8.553], [9.946, 5.109, 8.565], [8.872, 0.692, 6.774], [1.386, 7.494, 3.316], [9.062, 7.881, 8.615], [3.414, 3.352, 1.495], [0.035, 3.078, 7.109], [3.521, 2.558, 5.55], [4.916, 1.624, 8.283], [1.363, 5.47, 1.534], [6.696, 8.765, 4.855], [4.898, 4.351, 8.739], [4.401, 7.856, 3.693], [7.675, 3.139, 1.53], [3.322, 0.781, 3.566], [1.26, 7.337, 6.504], [5.034, 5.607, 1.187], [0.641, 2.667, 2.694], [0.613, 0.016, 2.821], [7.891, 0.763, 0.095], [2.384, 6.287, 8.767], [1.307, 0.814, 7.703], [5.916, 6.208, 5.008], [0.708, 5.125, 4.106], [6.935, 7.894, 1.539], [8.36, 5.703, 1.103], [5.775, 1.12, 5.58], [2.128, 3.327, 8.972], [9.742, 2.762, 0.134], [1.914, 4.746, 6.758], [5.82, 3.535, 6.609]], "Si": [[5.233, 2.661, 5.293], [2.815, 1.105, 5.036], [8.16, 2.392, 0.147], [0.202, 1.417, 3.592], [2.404, 6.329, 7.136], [1.063, 4.06, 8.022], [4.247, 6.613, 4.733], [7.75, 7.427, 7.779], [5.711, 3.028, 8.229], [3.198, 9.333, 0.207], [0.912, 8.552, 2.157], [1.764, 5.853, 3.074], [8.238, 7.065, 2.006], [0.304, 1.505, 6.656], [7.207, 7.242, 4.798]]}}, "structure_relaxed_by_dft": {"cubic_cell_side_angstrom": 9.956, "positions_angstrom": {"Mg": [[8.317, 4.367, 7.77], [0.016, 6.774, 4.988], [5.019, 9.796, 7.293], [9.485, 4.178, 1.854], [6.489, 9.689, 0.999], [2.195, 4.002, 4.931], [7.588, 0.394, 5.356], [8.478, 9.77, 8.511], [3.447, 4.85, 0.052], [1.668, 2.596, 0.95], [5.379, 5.527, 7.072], [4.564, 4.454, 2.631], [2.032, 9.01, 7.186], [4.184, 1.74, 2.146], [2.948, 1.539, 8.59], [0.389, 6.581, 9.765], [5.09, 7.386, 1.856], [6.654, 5.05, 0.168], [6.999, 2.193, 3.041], [5.095, 9.676, 3.981]], "N": [[7.221, 3.194, 8.931], [1.092, 1.414, 5.127], [3.271, 5.493, 3.825], [8.37, 6.823, 3.612], [5.498, 3.21, 3.815], [3.855, 6.661, 6.384]], "O": [[3.344, 9.873, 6.048], [2.876, 0.979, 0.577], [8.197, 7.06, 6.148], [9.618, 7.908, 1.398], [6.777, 8.756, 7.759], [8.575, 1.412, 3.995], [5.875, 0.74, 2.466], [4.653, 8.924, 0.805], [7.051, 5.997, 8.137], [2.031, 8.506, 0.971], [3.332, 9.306, 8.598], [9.923, 5.105, 8.513], [8.838, 0.687, 6.782], [1.375, 7.483, 3.347], [9.039, 7.866, 8.594], [3.414, 3.4, 1.476], [0.017, 3.056, 7.094], [3.503, 2.531, 5.597], [4.908, 1.635, 8.29], [1.34, 5.46, 1.549], [6.731, 8.749, 4.766], [4.859, 4.367, 8.684], [4.409, 7.863, 3.676], [7.696, 3.152, 1.569], [3.328, 0.766, 3.601], [1.248, 7.336, 6.518], [5.062, 5.627, 1.16], [0.656, 2.646, 2.706], [0.558, 9.953, 2.825], [7.886, 0.794, 0.095], [2.369, 6.302, 8.775], [1.263, 0.801, 7.75], [5.916, 6.212, 4.985], [0.725, 5.103, 4.121], [6.972, 7.893, 1.511], [8.416, 5.721, 1.031], [5.756, 1.085, 5.602], [2.123, 3.329, 8.948], [9.738, 2.791, 0.149], [1.907, 4.748, 6.752], [5.856, 3.515, 6.589]], "Si": [[5.223, 2.627, 5.293], [2.809, 1.074, 5.066], [8.163, 2.414, 0.182], [0.191, 1.402, 3.604], [2.391, 6.328, 7.144], [1.048, 4.042, 7.998], [4.242, 6.627, 4.718], [7.746, 7.427, 7.728], [5.69, 3.042, 8.23], [3.236, 9.376, 0.26], [0.938, 8.545, 2.177], [1.761, 5.849, 3.08], [8.271, 7.065, 1.959], [0.284, 1.473, 6.669], [7.225, 7.224, 4.747]]}}, "run_times": ["a learned potential's quench at 7 K/ps in LAMMPS, 4 melts to a run, 4 runs (396 to 403 atoms): 5,246 to 5,516 s each on 4 vCPUs (AMD EPYC).", "a learned potential's quench of 6 small cells in LAMMPS (80 atoms): 216 s on 4 vCPUs (AMD EPYC).", "r²SCAN relaxation, 6 runs (77 to 82 atoms): 23 to 71 s each on 16 vCPUs (Intel Xeon).", "r²SCAN single point, 6 runs (77 to 82 atoms): 8 to 14 s each on 16 vCPUs (Intel Xeon).", "HSE06 single point, 6 runs (77 to 82 atoms): 23 to 40 s each on 16 vCPUs (Intel Xeon)."]}